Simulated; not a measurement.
{"formula": "AgPt2S3", "space_group": "P-3m1", "property": "elastic stiffness", "method": {"name": "r²SCAN, from the stresses under strains of about 1% with the atoms relaxed, at 0 K", "program": "dft", "known_error": "In our tests of r²SCAN on semiconductors and insulators without moments, the bulk modulus was typically 6% from the measured one (167 crystals), and the shear modulus 4%, mostly too high (57)."}, "notes": ["The constants are the independent ones, in Voigt's notation, with x along a and y in the plane of a and b.", "The first three moduli are a polycrystal's, as Hill's means of Reuss's and Voigt's bounds, and they give the sound speeds and the Debye temperature. The hydrostatic bulk modulus is a single crystal's, in the limit of zero pressure. The minimum conductivity is Cahill's estimate of what vibrations alone would carry in the same solid fully disordered, at high temperature, and isn't the crystal's.", "An elastically stable crystal can still have unstable vibrations.", "The values leave out spin–orbit coupling.", "The remaining notes are on the crystal's structure and ground state.", "r²SCAN puts Cu's and Ag's filled d levels too high, so such a compound's gap is typically 0.6 to 1.1 eV too narrow, and can close."], "caution": "Some of these results are doubtful; see the notes after them.", "values": {"bulk_modulus_GPa": 70.3, "shear_modulus_GPa": 24.2, "young_modulus_GPa": 65.2, "poisson_ratio": 0.35, "elastically_stable": true, "elastic_constants_GPa": {"C11": 144, "C12": 58.0, "C13": 47.4, "C33": 76.5, "C44": 13.5, "C14": 5.3}, "density_g_per_cm3": 8.78, "hydrostatic_bulk_modulus_GPa": 66.2, "bulk_modulus_bounds_GPa": [66.2, 74.4], "shear_modulus_bounds_GPa": [20.4, 28.1], "universal_anisotropy_index": 2.0, "bulk_over_shear_modulus": 2.9, "young_moduli_along_x_y_z_GPa": [104, 104, 54.2], "linear_compressibilities_along_x_y_z_per_TPa": [2.66, 2.66, 9.78], "longitudinal_sound_speed_km_per_s": 3.42, "transverse_sound_speed_km_per_s": 1.66, "mean_sound_speed_km_per_s": 1.87, "debye_temperature_K": 209, "minimum_lattice_thermal_conductivity_W_per_m_K": 0.53}, "structure": {"cell": {"a": 7.096, "c": 5.154}, "sites": [["Ag", "2d", "1/3", "2/3", 0.3771], ["Pt", "1a", 0, 0, 0], ["Pt", "3e", 0.5, 0, 0], ["S", "6i", 0.1727, 0.8273, 0.7713]], "relaxed_in": "r²SCAN", "starting_structure": "a guess, made by putting other elements into a structure that a learned potential had relaxed, and scaling its cell"}, "ground_state": {"method": "r²SCAN", "program": "dft", "energy_above_hull_meV_per_atom": 0, "magnetic_order": "none"}, "notes_on_the_results": {"notes": ["The crystal is so anisotropic that its polycrystal's shear modulus, and what follows from that, is only a rough guide."]}, "run_times": {"this_property": ["r²SCAN relaxation in a fixed cell for the elastic constants, 5 runs (12 atoms, 252 k-points): from 18 s (2 steps) to 30 s (4 steps) on 16 vCPUs (Intel Xeon), summing to 2.0 min."]}}